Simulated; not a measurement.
{"series": "added HF, on bare hexagonal La₂O₃(0001)", "what_changes": "the coverage", "about": "These values are gathered from the members' own records, and the series may have further members that aren't given here. A pair of members is compared in the methods that have both. The methods disagree on it if two put it in opposite orders, each by more than any stated margin, and it's otherwise too close to tell if one is within that margin. Signs are counted likewise. A percentage is null where the mean size is within the margin. Agreement between methods doesn't show that they're right.", "quantities": [{"quantity": "the mean energy of HF(g) → HF(surface, split or whole), in eV", "methods_and_checks": ["r²SCAN+rVV10, on the lowest structures that a search on learned potentials and DFT's relaxations found. A mean or a change counts from the starting surface. RPBE, rev-vdW-DF2 and HSE06 are single points on the r²SCAN+rVV10 structures and lattice, and of those only rev-vdW-DF2 has dispersion. The cell keeps the untreated lattice, so a modified layer can be strained. Energies have no zero-point, thermal or spin–orbit terms, and none is a barrier. These values haven't been checked against measurements."], "members": [{"member": "0.8 per nm², or 1/9 for each (1×1) cell of the unreconstructed face", "note": "Back bonds broken in the cell: 3. Added atoms that lie beneath a neighbour, other than H on N, O or a halogen: 0. Still whole: 0 of the 1 HF. New bonds among the surface's own atoms: 3 La–O.", "r²SCAN+rVV10": -1.7, "RPBE": -1.22, "rev-vdW-DF2": -1.51, "HSE06": -1.58}, {"member": "1.7 per nm², or 2/9 for each (1×1) cell of the unreconstructed face", "note": "Back bonds broken in the cell: 4. Added atoms that lie beneath a neighbour, other than H on N, O or a halogen: 1. Still whole: 0 of the 2 HF. New bonds among the surface's own atoms: 1 La–O. A structure with no broken back bond, and no added atom beneath a neighbour, is within 0.01 eV for each added atom, which is too near to rank.", "r²SCAN+rVV10": -1.9, "RPBE": -1.32, "rev-vdW-DF2": -1.66, "HSE06": -1.72}, {"member": "3.3 per nm², or 4/9 for each (1×1) cell of the unreconstructed face", "note": "Back bonds broken in the cell: 21. Added atoms that lie beneath a neighbour, other than H on N, O or a halogen: 3. Atoms other than H, N, O, S and halogens that lie over 1.2 Å from the starting places that they best match: 9 La (up to 2.6 Å). With so many moved, another matching of the atoms could give far fewer broken and new bonds. Still whole: 0 of the 4 HF. New bonds among the surface's own atoms: 4 La–O.", "r²SCAN+rVV10": -2.32, "RPBE": -2.11, "rev-vdW-DF2": -2.15, "HSE06": -2.42}, {"member": "5.8 per nm², or 7/9 for each (1×1) cell of the unreconstructed face", "note": "Back bonds broken in the cell: 40. Added atoms that lie beneath a neighbour, other than H on N, O or a halogen: 7. Atoms other than H, N, O, S and halogens that lie over 1.2 Å from the starting places that they best match: 9 La (up to 2.4 Å). With so many moved, another matching of the atoms could give far fewer broken and new bonds. Still whole: 0 of the 7 HF. New bonds among the surface's own atoms: 22 La–O.", "r²SCAN+rVV10": -2.57, "RPBE": -2.03, "rev-vdW-DF2": -2.33, "HSE06": -2.46}, {"member": "7.5 per nm², or 1 for each (1×1) cell of the unreconstructed face", "note": "Back bonds broken in the cell: 42. Added atoms that lie beneath a neighbour, other than H on N, O or a halogen: 9. Atoms other than H, N, O, S and halogens that lie over 1.2 Å from the starting places that they best match: 9 La (up to 2.3 Å). With so many moved, another matching of the atoms could give far fewer broken and new bonds. Still whole: 0 of the 9 HF. New bonds among the surface's own atoms: 24 La–O.", "r²SCAN+rVV10": -2.65, "RPBE": -2.03, "rev-vdW-DF2": -2.39, "HSE06": -2.49}, {"member": "11.6 per nm², or 14/9 for each (1×1) cell of the unreconstructed face", "note": "Back bonds broken in the cell: 35. Added atoms that lie beneath a neighbour, other than H on N, O or a halogen: 10. Atoms other than H, N, O, S and halogens that lie over 1.2 Å from the starting places that they best match: 9 La (up to 3.3 Å; 1 lifted by over 1.5 Å, and at most 2.5). With so many moved, another matching of the atoms could give far fewer broken and new bonds. Still whole: 0 of the 14 HF. New bonds among the surface's own atoms: 10 La–O. Formed, and still on the surface: 2 H₂O (2 bonded to an atom of the surface).", "r²SCAN+rVV10": -2.26, "RPBE": -1.71, "rev-vdW-DF2": -2.04, "HSE06": -2.09}], "agreement": {"margin": 0.03, "all methods": {"on_each_member's_sign": {"agree": 6, "disagree": 0}, "on_each_pair's_order": {"agree": 12, "disagree": 2, "too_close_to_tell": 1}}, "RPBE against r²SCAN+rVV10": {"on_each_member's_sign": {"agree": 6, "disagree": 0}, "on_each_pair's_order": {"agree": 12, "disagree": 2, "too_close_to_tell": 1}, "mean_difference": 0.497, "mean_absolute_difference_as_percent_of_the_mean_size": 22.2, "mean_absolute_difference_in_changes_between_members_as_percent_of_their_mean_size": 34.6}, "rev-vdW-DF2 against r²SCAN+rVV10": {"on_each_member's_sign": {"agree": 6, "disagree": 0}, "on_each_pair's_order": {"agree": 15, "disagree": 0}, "mean_difference": 0.22, "mean_absolute_difference_as_percent_of_the_mean_size": 9.9, "mean_absolute_difference_in_changes_between_members_as_percent_of_their_mean_size": 9.1}, "HSE06 against r²SCAN+rVV10": {"on_each_member's_sign": {"agree": 6, "disagree": 0}, "on_each_pair's_order": {"agree": 14, "disagree": 0, "too_close_to_tell": 1}, "mean_difference": 0.107, "mean_absolute_difference_as_percent_of_the_mean_size": 6.3, "mean_absolute_difference_in_changes_between_members_as_percent_of_their_mean_size": 23.8}}}, {"quantity": "the rise of the vacuum level over the slab's inside, in eV", "methods_and_checks": ["r²SCAN+rVV10, on the lowest structures that a search on learned potentials and DFT's relaxations found. A mean or a change counts from the starting surface. RPBE, rev-vdW-DF2 and HSE06 are single points on the r²SCAN+rVV10 structures and lattice, and of those only rev-vdW-DF2 has dispersion. The cell keeps the untreated lattice, so a modified layer can be strained. Energies have no zero-point, thermal or spin–orbit terms, and none is a barrier. These values haven't been checked against measurements. A rebuilt layer's shift of levels depends on the structure that its search ended in, which all the methods share. In 76 such layers a second search moved it by a mean 22% (0.24 eV) in r²SCAN+rVV10, and by up to 2 eV, with a change of sign. It moved 78 plain overlayers' shifts by a mean 4%, and seven of those by 0.05 to 0.5 eV."], "members": [{"member": "0.8 per nm², or 1/9 for each (1×1) cell of the unreconstructed face", "r²SCAN+rVV10": -0.03, "RPBE": -0.01, "rev-vdW-DF2": -0.03, "HSE06": -0.02}, {"member": "1.7 per nm², or 2/9 for each (1×1) cell of the unreconstructed face", "r²SCAN+rVV10": -0.08, "RPBE": -0.07, "rev-vdW-DF2": -0.09, "HSE06": -0.06}, {"member": "3.3 per nm², or 4/9 for each (1×1) cell of the unreconstructed face", "r²SCAN+rVV10": -1.27, "RPBE": -1.15, "rev-vdW-DF2": -1.24, "HSE06": -1.33}, {"member": "5.8 per nm², or 7/9 for each (1×1) cell of the unreconstructed face", "r²SCAN+rVV10": -1.49, "RPBE": -1.36, "rev-vdW-DF2": -1.48, "HSE06": -1.53}, {"member": "7.5 per nm², or 1 for each (1×1) cell of the unreconstructed face", "r²SCAN+rVV10": -2.14, "RPBE": -1.94, "rev-vdW-DF2": -2.11, "HSE06": -2.2}, {"member": "11.6 per nm², or 14/9 for each (1×1) cell of the unreconstructed face", "r²SCAN+rVV10": -0.38, "RPBE": -0.26, "rev-vdW-DF2": -0.4, "HSE06": -0.37}], "agreement": {"margin": 0.03, "all methods": {"on_each_member's_sign": {"agree": 5, "disagree": 0, "too_close_to_tell": 1}, "on_each_pair's_order": {"agree": 15, "disagree": 0}}, "RPBE against r²SCAN+rVV10": {"on_each_member's_sign": {"agree": 5, "disagree": 0, "too_close_to_tell": 1}, "on_each_pair's_order": {"agree": 15, "disagree": 0}, "mean_difference": 0.1, "mean_absolute_difference_as_percent_of_the_mean_size": 11.1, "mean_absolute_difference_in_changes_between_members_as_percent_of_their_mean_size": 8.2}, "rev-vdW-DF2 against r²SCAN+rVV10": {"on_each_member's_sign": {"agree": 5, "disagree": 0, "too_close_to_tell": 1}, "on_each_pair's_order": {"agree": 15, "disagree": 0}, "mean_difference": 0.00667, "mean_absolute_difference_as_percent_of_the_mean_size": 1.9, "mean_absolute_difference_in_changes_between_members_as_percent_of_their_mean_size": 2.4}, "HSE06 against r²SCAN+rVV10": {"on_each_member's_sign": {"agree": 5, "disagree": 0, "too_close_to_tell": 1}, "on_each_pair's_order": {"agree": 15, "disagree": 0}, "mean_difference": -0.02, "mean_absolute_difference_as_percent_of_the_mean_size": 3.7, "mean_absolute_difference_in_changes_between_members_as_percent_of_their_mean_size": 4.2}}}, {"quantity": "the energy to take off H₂O(g), in eV", "methods_and_checks": ["r²SCAN+rVV10. Each value is one local removal from the lowest structure that a search found, with ligands from within 5 Å. What stays behind was only relaxed, so a value is an upper bound, and can jump by several eV between members with the atom that was within reach and how well its hole heals. All the methods share those structures, so their agreement doesn't make such a jump a trend in etching. None has been checked against a measurement. RPBE, rev-vdW-DF2 and HSE06 are single points on the r²SCAN+rVV10 structures and lattice, and of those only rev-vdW-DF2 has dispersion. The cell keeps the untreated lattice, so a modified layer can be strained. Energies have no zero-point, thermal or spin–orbit terms, and none is a barrier."], "members": [{"member": "1.7 per nm², or 2/9 for each (1×1) cell of the unreconstructed face", "note": "Bonds cut: 2 La–O and 1 O–H. It had 1 of its 2 ligands, and took 1 from other atoms.", "r²SCAN+rVV10": 1.41, "RPBE": 0.85, "rev-vdW-DF2": 1.24, "HSE06": 1.21}, {"member": "3.3 per nm², or 4/9 for each (1×1) cell of the unreconstructed face", "note": "Bonds cut: 3 La–O and 1 O–H. It had 1 of its 2 ligands, and took 1 from other atoms. With the rest in its lowest known form it would be 2.27 eV in r²SCAN+rVV10.", "r²SCAN+rVV10": 2.55, "RPBE": 1.85, "rev-vdW-DF2": 2.32, "HSE06": 2.24}, {"member": "5.8 per nm², or 7/9 for each (1×1) cell of the unreconstructed face", "note": "Bonds cut: 4 La–O and 2 O–H. It had none of its 2 ligands, and took 2 from other atoms.", "r²SCAN+rVV10": 2.52, "RPBE": 1.51, "rev-vdW-DF2": 2.23, "HSE06": 2.13}, {"member": "7.5 per nm², or 1 for each (1×1) cell of the unreconstructed face", "note": "Bonds cut: 1 O–H and 3 La–O. It had 1 of its 2 ligands, and took 1 from other atoms.", "r²SCAN+rVV10": 2.57, "RPBE": 1.85, "rev-vdW-DF2": 2.35, "HSE06": 2.29}, {"member": "11.6 per nm², or 14/9 for each (1×1) cell of the unreconstructed face", "note": "Bonds cut: 1 La–O. It had 2 of its 2 ligands already.", "r²SCAN+rVV10": 1.06, "RPBE": 0.5, "rev-vdW-DF2": 0.92, "HSE06": 0.8}], "agreement": {"margin": 0.03, "all methods": {"on_each_member's_sign": {"agree": 5, "disagree": 0}, "on_each_pair's_order": {"agree": 8, "disagree": 0, "too_close_to_tell": 2}}, "RPBE against r²SCAN+rVV10": {"on_each_member's_sign": {"agree": 5, "disagree": 0}, "on_each_pair's_order": {"agree": 8, "disagree": 0, "too_close_to_tell": 2}, "mean_difference": -0.71, "mean_absolute_difference_as_percent_of_the_mean_size": 35.1, "mean_absolute_difference_in_changes_between_members_as_percent_of_their_mean_size": 25.5}, "rev-vdW-DF2 against r²SCAN+rVV10": {"on_each_member's_sign": {"agree": 5, "disagree": 0}, "on_each_pair's_order": {"agree": 8, "disagree": 0, "too_close_to_tell": 2}, "mean_difference": -0.21, "mean_absolute_difference_as_percent_of_the_mean_size": 10.4, "mean_absolute_difference_in_changes_between_members_as_percent_of_their_mean_size": 8.7}, "HSE06 against r²SCAN+rVV10": {"on_each_member's_sign": {"agree": 5, "disagree": 0}, "on_each_pair's_order": {"agree": 8, "disagree": 0, "too_close_to_tell": 2}, "mean_difference": -0.288, "mean_absolute_difference_as_percent_of_the_mean_size": 14.2, "mean_absolute_difference_in_changes_between_members_as_percent_of_their_mean_size": 10.3}}}, {"quantity": "the energy to take off LaF₃(g), in eV", "methods_and_checks": ["r²SCAN+rVV10. Each value is one local removal from the lowest structure that a search found, with ligands from within 5 Å. What stays behind was only relaxed, so a value is an upper bound, and can jump by several eV between members with the atom that was within reach and how well its hole heals. All the methods share those structures, so their agreement doesn't make such a jump a trend in etching. None has been checked against a measurement. RPBE, rev-vdW-DF2 and HSE06 are single points on the r²SCAN+rVV10 structures and lattice, and of those only rev-vdW-DF2 has dispersion. The cell keeps the untreated lattice, so a modified layer can be strained. Energies have no zero-point, thermal or spin–orbit terms, and none is a barrier."], "members": [{"member": "3.3 per nm², or 4/9 for each (1×1) cell of the unreconstructed face", "note": "Bonds cut: 5 La–O and 10 La–F. It had 1 of its 3 ligands, and took 2 from other atoms. With the rest in its lowest known form it would be 7.64 eV in r²SCAN+rVV10.", "r²SCAN+rVV10": 8.93, "RPBE": 5.87, "rev-vdW-DF2": 8.09, "HSE06": 7.58}, {"member": "5.8 per nm², or 7/9 for each (1×1) cell of the unreconstructed face", "note": "Bonds cut: 6 La–O and 11 La–F. It had 1 of its 3 ligands, and took 2 from other atoms.", "r²SCAN+rVV10": 8.54, "RPBE": 4.89, "rev-vdW-DF2": 7.51, "HSE06": 6.97}, {"member": "7.5 per nm², or 1 for each (1×1) cell of the unreconstructed face", "note": "Bonds cut: 11 La–F and 6 La–O. It had 1 of its 3 ligands, and took 2 from other atoms.", "r²SCAN+rVV10": 8.53, "RPBE": 5.25, "rev-vdW-DF2": 7.56, "HSE06": 7.09}, {"member": "11.6 per nm², or 14/9 for each (1×1) cell of the unreconstructed face", "note": "Bonds cut: 3 La–O and 2 La–F. It had 3 of its 3 ligands already.", "r²SCAN+rVV10": 4.34, "RPBE": 2.16, "rev-vdW-DF2": 3.75, "HSE06": 3.31}], "agreement": {"margin": 0.03, "all methods": {"on_each_member's_sign": {"agree": 4, "disagree": 0}, "on_each_pair's_order": {"agree": 5, "disagree": 0, "too_close_to_tell": 1}}, "RPBE against r²SCAN+rVV10": {"on_each_member's_sign": {"agree": 4, "disagree": 0}, "on_each_pair's_order": {"agree": 5, "disagree": 0, "too_close_to_tell": 1}, "mean_difference": -3.04, "mean_absolute_difference_as_percent_of_the_mean_size": 40.1, "mean_absolute_difference_in_changes_between_members_as_percent_of_their_mean_size": 33.6}, "rev-vdW-DF2 against r²SCAN+rVV10": {"on_each_member's_sign": {"agree": 4, "disagree": 0}, "on_each_pair's_order": {"agree": 5, "disagree": 0, "too_close_to_tell": 1}, "mean_difference": -0.857, "mean_absolute_difference_as_percent_of_the_mean_size": 11.3, "mean_absolute_difference_in_changes_between_members_as_percent_of_their_mean_size": 10.5}, "HSE06 against r²SCAN+rVV10": {"on_each_member's_sign": {"agree": 4, "disagree": 0}, "on_each_pair's_order": {"agree": 5, "disagree": 0, "too_close_to_tell": 1}, "mean_difference": -1.35, "mean_absolute_difference_as_percent_of_the_mean_size": 17.8, "mean_absolute_difference_in_changes_between_members_as_percent_of_their_mean_size": 12.4}}}]}